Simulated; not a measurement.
{"reaction": "Pt(acac)2 + SiH4 → Pt(SiH3)(acac) + Hacac", "what": "Silylation in the gas: the SiH3 of SiH4 takes the place of acac on Pt, and that leaves with its H.", "abbreviations": {"Hacac": "acetylacetone (enol), C5H8O2", "acac": "acetylacetonate, C5H7O2"}, "about": "One reaction of two uncharged molecules in the gas. The first is a precursor for atomic layer or chemical vapour deposition, a fragment of one or the product of its earlier exchanges, and the other a co-reactant, etchant, by-product or radical that it may meet. Such reactions run where doses overlap, and are only analogues of those on a surface. The reaction was listed by rule, so the same pair may react faster in another way, and its molecules may never have been made. Each is taken as a monomer, though some, such as BH3 and many of Al's, dimerise. Formulas show which atoms are joined, and no multiple bonds.", "method": {"program": "PySCF 2.15.1, in Gaussian basis sets with density fitting. Elements beyond Kr have scalar-relativistic core potentials, and lighter ones no relativity.", "search": "The learned potential OrbMol-v2 searched each molecule's shapes, conformers and spins. It sought the path from random guesses with the bonds half made, and by drawing the free molecules together, and followed each saddle down on both sides. Isomers of one complex are taken to interconvert freely.", "structures": "The lowest few forms of each molecule and the lowest path's saddles were relaxed in ωB97X-D3(BJ), in def2-TZVP with def2-SVP on C and H. So were that path's intermediates, and the reactants' complex and the deepest one where the potential binds them by over 34 kJ/mol, in one whole spin. That functional also gave the harmonic vibrations (by finite differences), the dipoles, the Mayer bond orders and the Hirshfeld charges, whose free atoms are spherical, spin-restricted Hartree–Fock ones.", "energies": "Single points on those structures in def2-TZVPD, with no counterpoise correction. ωB97M-V is the main method, and each molecule has the spin that is lowest in it. Open shells are unrestricted, and so is a singlet saddle, pair's complex or molecule with a partly filled d shell, where ωB97X-D3(BJ) finds that lower. Those states were tested for stability only in that functional, from which the others start. The d⁰ molecules of Cr, Ru and Os were tested too, unless a doubt says otherwise, but are taken as open shells only where all four functionals prefer that by 8 kJ/mol or more, since exact exchange favours it. Other singlet molecules are restricted and untested. r²SCAN has no exact exchange, and usually puts barriers too low. Spin–orbit coupling is left out, but for the levels of free O, OH and halogen atoms, which are from separate first-order PBE0 runs in our DFT code.", "thermal_terms": "Ideal gases at 1 bar, of rigid rotors with unscaled harmonic vibrations, each in one conformer. The entropy of modes under about 100 cm⁻¹ is damped by Grimme's formula. All the methods share these terms.", "rates": "Transition-state theory from the free reactants over each saddle, with Eckart's tunnelling. That is in series with their meeting, as hard spheres 5 Å across, and with the products' parting, by detailed balance with such a meeting (or for a single product, with its falling apart at kT/h). They're forward rates, in the limit of high pressure, with any complex in a steady state. An error of 10 kJ/mol changes one eightfold at 300 °C. The shared entropies' error can be tenfold too, and isn't in the spread."}, "known_errors": ["Against measurements on small molecules, ωB97M-V missed three of our five marks. Its reaction enthalpies are off by 7 kJ/mol on average (8%) in 27 cases with no transition metal, which passed, and by 20 (24%) in 14 with one, which missed. Its 16 rates of abstraction are off threefold on average, which passed. Its 12 other rates are off twentyfold, and their changes between like cases by 106%, which missed. The worst are its only two of transition metals: Ti(NMe2)4 with NH3 is ten million times too slow, for no known reason, and Fe(CO)4 with H2, which changes spin, 20,000 times too fast. Its 20 activation energies are off by 7 kJ/mol (42%), which missed. In that order CCSD(T), which lacks that Ti case, is off by 6%, 16%, elevenfold, eightfold and 21%. Four more cases have no calculated rate. Nearly all the rates are of silanes and germanes, and none is of Mo, W, Ru, Rh or Ir, nor of an exchange between centres, a silylation, an addition to an oxo or a transfer of O.", "In 47 random cases with a rate, most of them small, a separate search from other random starts gave one over ten times higher in 1 (2%), by 300,000 times, and over ten times lower in 2.", "DFT refines only the potential's lowest saddle for a stage, unless that fails. "], "molecules": {"Pt(acac)2": {"spin": "singlet", "reacting_bonds": ["Pt–O 1.99 Å, order 0.60; summed over that group's 2 donor atoms, 1.21"], "charges_e": ["Pt +0.34"], "dipole_D": 0.0, "symmetry_number": 4}, "SiH4": {"spin": "singlet", "reacting_bonds": ["H–Si 1.48 Å, order 0.96"], "dipole_D": 0.0, "symmetry_number": 12}, "Pt(SiH3)(acac)": {"spin": "singlet", "reacting_bonds": ["Pt–Si 2.13 Å, order 1.51"], "charges_e": ["Pt +0.11"], "dipole_D": 2.19, "symmetry_number": 1}, "Hacac": {"spin": "singlet", "reacting_bonds": ["H–O 1.01 Å, order 0.86"], "dipole_D": 3.23, "symmetry_number": 1}}, "reaction_enthalpy_at_298_K_kJ_mol": {"ωB97M-V": 97.8, "PW6B95-D3(BJ)": 100.2, "PBE0-D3(BJ)": 92.2, "r²SCAN-D4": 110.5, "range": "18.3 kJ/mol, 18% of their mean size", "signs": "agree"}, "of_which_zero_point_kJ_mol": -0.6, "reaction_entropy_at_298_K_J_mol_K": 84.1, "ωB97M-V_reaction_free_energy_at_1_bar_kJ_mol": {"100 °C": 66.2, "200 °C": 57.3, "300 °C": 48.2, "400 °C": 39.1}, "paths": [{"whole_spin": "singlet", "tries": 272, "path": "The lowest found. A lower one may exist.", "another_search": "Those tries were in two searches, of which the other found no path.", "stages": [{"saddle_between": "the reactants' complex and an intermediate that of the reacting bonds has only the old Pt–O and the new Pt–Si, by descents in DFT", "imaginary_mode_cm-1": "287i", "enthalpy_over_the_free_reactants_at_298_K_kJ_mol": {"ωB97M-V": 109.4, "PW6B95-D3(BJ)": 110.7, "PBE0-D3(BJ)": 105.0, "r²SCAN-D4": 101.8, "range": "8.9 kJ/mol, 8% of their mean size", "signs": "agree"}, "of_which_zero_point_kJ_mol": 0.1, "entropy_at_298_K_J_mol_K": -110.3, "parting": ["Pt–O 1.98 Å, order 0.61; summed over that group's 2 donor atoms, 0.85", "H–Si 1.55 Å, order 0.77"], "forming": ["Pt–Si 2.64 Å, order 0.37", "H–O 2.36 Å, order 0.00"], "other_bonds_between_the_two": ["Pt–H 1.90 Å, order 0.21"], "charge_on_the_first_reactants_atoms_e": 0.04, "structure_Å": "Pt 0.00 0.00 0.00; C 1.04 -0.63 4.41; H 1.16 -1.61 4.90; H 1.94 -0.03 4.62; H 0.17 -0.10 4.82; C 0.89 -0.77 2.90; O 0.13 0.04 2.34; C 1.67 -1.79 2.27; H 2.29 -2.39 2.94; C 1.64 -2.22 0.95; C 2.43 -3.44 0.55; H 3.14 -3.16 -0.25; H 2.99 -3.87 1.39; H 1.75 -4.19 0.13; O 1.00 -1.71 -0.05; C -2.57 3.35 -0.53; H -2.92 3.43 0.51; H -3.40 3.55 -1.21; H -1.79 4.11 -0.67; C -1.98 1.98 -0.74; O -1.00 1.72 0.04; C -2.51 1.13 -1.72; H -3.35 1.52 -2.30; C -2.09 -0.18 -2.02; C -2.80 -0.96 -3.09; H -3.21 -1.88 -2.65; H -2.07 -1.27 -3.86; H -3.61 -0.39 -3.57; O -1.14 -0.81 -1.46; Si 2.20 1.27 -0.71; H 1.52 0.93 0.65; H 3.29 2.13 -0.18; H 1.42 2.11 -1.66; H 2.82 0.11 -1.37"}, {"imaginary_mode_cm-1": "79i", "enthalpy_over_the_free_reactants_at_298_K_kJ_mol": {"ωB97M-V": 54.0, "PW6B95-D3(BJ)": 54.3, "PBE0-D3(BJ)": 41.2, "r²SCAN-D4": 38.6, "range": "15.7 kJ/mol, 33% of their mean size", "signs": "agree"}, "of_which_zero_point_kJ_mol": 2.5, "entropy_at_298_K_J_mol_K": -120.6, "parting": ["Pt–O 1.98 Å, order 0.63; summed over that group's 2 donor atoms, 0.69", "H–Si 1.95 Å, order 0.24"], "forming": ["Pt–Si 2.31 Å, order 0.95", "H–O 1.90 Å, order 0.05"], "other_bonds_between_the_two": ["Pt–H 1.56 Å, order 0.65"], "charge_on_the_first_reactants_atoms_e": -0.02, "structure_Å": "Pt 0.00 0.00 0.00; C -0.02 -0.55 4.31; H 0.56 -1.20 4.98; H 0.14 0.51 4.58; H -1.09 -0.76 4.43; C 0.35 -0.74 2.86; O -0.28 0.02 2.05; C 1.31 -1.71 2.50; H 1.75 -2.27 3.32; C 1.73 -2.02 1.21; C 2.76 -3.10 1.00; H 3.64 -2.67 0.49; H 3.08 -3.56 1.94; H 2.34 -3.87 0.34; O 1.33 -1.49 0.11; C -2.51 3.38 -0.58; H -2.92 3.41 0.45; H -3.26 3.79 -1.28; H -1.61 4.01 -0.59; C -2.12 1.96 -0.91; O -1.28 1.51 -0.03; C -2.70 1.36 -2.01; H -3.40 2.01 -2.55; C -2.66 0.01 -2.54; C -3.65 -0.26 -3.67; H -4.68 -0.10 -3.32; H -3.54 -1.30 -4.02; H -3.47 0.43 -4.50; O -1.93 -0.92 -2.17; Si 1.23 0.91 -1.73; H 1.92 -0.10 -2.58; H -0.25 -0.33 -1.50; H 0.44 1.83 -2.57; H 2.27 1.68 -0.99"}], "lowest_complexes_found": [{"what": "an intermediate that of the reacting bonds has only the old Pt–O and the new Pt–Si", "enthalpy_over_the_free_reactants_at_298_K_kJ_mol": {"ωB97M-V": -31.0, "PW6B95-D3(BJ)": -22.6, "PBE0-D3(BJ)": -38.5, "r²SCAN-D4": -53.8, "range": "31.2 kJ/mol, 86% of their mean size", "signs": "agree"}, "entropy_at_298_K_J_mol_K": -118.8, "parting": ["Pt–O 1.99 Å, order 0.59; summed over that group's 2 donor atoms, 0.92", "H–Si 2.57 Å, order 0.09"], "forming": ["Pt–Si 2.30 Å, order 1.01", "H–O 2.48 Å, order 0.00"], "other_bonds_between_the_two": ["Pt–H 1.54 Å, order 0.87"], "charge_on_the_first_reactants_atoms_e": 0.1}, {"what": "the products' complex", "enthalpy_over_the_free_reactants_at_298_K_kJ_mol": {"ωB97M-V": -6.9, "PBE0-D3(BJ)": -21.3, "r²SCAN-D4": -18.5, "range": "14.4 kJ/mol, 93% of their mean size", "signs": "agree"}, "entropy_at_298_K_J_mol_K": -115.1, "parting": ["Pt–O 2.02 Å, order 0.49", "H–Si 2.92 Å, order 0.03"], "forming": ["Pt–Si 2.29 Å, order 1.14", "H–O 1.01 Å, order 0.76"], "other_bonds_between_the_two": ["Pt–H 2.03 Å, order 0.30"], "charge_on_the_first_reactants_atoms_e": 0.09}]}], "rates": {"°C": [100, 200, 300, 400], "log10_rate_constant_cm3_per_molecule_and_s": {"ωB97M-V": [-27.6, -24.3, -22.1, -20.5], "PW6B95-D3(BJ)": [-27.8, -24.4, -22.2, -20.6], "PBE0-D3(BJ)": [-27.0, -23.8, -21.7, -20.2], "r²SCAN-D4": [-26.5, -23.5, -21.4, -20.0], "range": [1.3, 0.9, 0.8, 0.6]}, "ωB97M-V_log10_chance_per_collision": [-18.2, -14.9, -12.8, -11.3], "ωB97M-V_limited_at_300_°C_by": "a saddle", "ωB97M-V_tunnelling_factor_at_the_highest_saddle": [1.1, 1.0, 1.0, 1.0]}, "doubts": ["Some of these results are doubtful; see the notes after them."], "notes_on_the_results": {"doubts": ["In ωB97X-D3(BJ) Pt(SiH3)(acac) has a singlet form at least 54 kJ/mol lower, in which one Si–H bond has parted, so it may not last.", "A complex didn't converge in PW6B95-D3(BJ).", "Only one of the two searches found the lowest saddle, and it found no other near it. So this pair's saddles are easily missed, and a far lower one may exist.", "In the product an atom bridges the metal and a Si (Si–H 1.89 Å, order 0.40), which its formula doesn't show."]}, "run_times": ["search over shapes, conformers and spins, with the learned potential OrbMol-v2 (29 atoms): 145 s on 16 vCPUs (AMD EPYC).", "ωB97X-D3(BJ) relaxations and vibrations, and single points in four functionals, in PySCF, 2 runs (19 to 29 atoms): 1,887 to 3,255 s each on 16 vCPUs (AMD EPYC).", "search over shapes, conformers and spins, with the learned potential OrbMol-v2, 3 runs (5 to 19 atoms): 13 to 100 s each on 4 vCPUs (AMD EPYC, Intel Xeon).", "ωB97X-D3(BJ) relaxations and vibrations, and single points in four functionals, in PySCF (5 atoms): 24 s on 4 vCPUs (AMD EPYC).", "ωB97X-D3(BJ) relaxations and vibrations, and single points in four functionals, in PySCF (15 atoms): 399 s on 8 vCPUs (AMD EPYC).", "search for a reaction's path, with the learned potential OrbMol-v2, 2 runs (34 atoms): 1,464 to 1,829 s each on 16 vCPUs (AMD EPYC, Intel Xeon).", "ωB97X-D3(BJ) relaxation of a complex, its vibrations, and single points in four functionals, in PySCF, 2 runs (34 atoms): 3,908 to 7,487 s each on 32 vCPUs (AMD EPYC, Intel Xeon).", "ωB97X-D3(BJ) saddle search and vibrations, and single points in four functionals, in PySCF, 2 runs (34 atoms): 4,199 to 8,680 s each on 32 vCPUs (AMD EPYC)."]}